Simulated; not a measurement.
{"formula": "Ca7La4Ge6", "space_group": "C2/m", "property": "magnetic ground state among collinear orders", "method": {"name": "r²SCAN", "program": "dft", "known_error": "On metals with no moment on V to Ni or in an f shell in our tests, it told rightly whether a magnet has a net moment or is an antiferromagnet in 4 of 7, gave moments to 7 of 18 that have no magnetic order, and made weak magnets' moments several times too large. Its competing phases and elements may have used any of our builds. Put on one zero, their energies agreed within 0.13 meV per atom in nine of ten, but about one magnetic run in fifty ended in another state."}, "notes": ["The moments are spins alone, and a site's is that within a sphere whose radius is about 0.4 of its atom's shortest bond.", "A label such as Ca1 counts that element's sites, in the structure's order.", "r²SCAN can give a metal moments that are too large, or that the real one lacks, and can choose the wrong order."], "caution": "Some of these results are doubtful; see the notes after them.", "values": {"magnetic_order": "antiferromagnetic", "kind_of_order_is_decided_in_this_method": false, "net_moment_μB_per_formula_unit": 0.0, "site_moments_μB": {"Ca1": [0.04, -0.04], "Ca3": [0.04, -0.04], "La2": [0.26, -0.26], "Ge1": [0.04, -0.04]}, "list_of_orders": [{"order": "the ground state's order (spins opposed in none of the La2–La2 pairs at 7.42 Å and all at 10.18 Å)", "energy_meV_per_magnetic_atom": -0.2}, {"order": "spins opposed in all of the La2–La2 pairs at 7.42 Å and all at 10.18 Å", "energy_meV_per_magnetic_atom": -0.1}, {"order": "parallel spins", "energy_meV_per_magnetic_atom": 0}, {"order": "spins opposed in all of the La2–La2 pairs at 7.42 Å and none at 10.18 Å", "energy_meV_per_magnetic_atom": 0.4}]}, "structure": {"cell": {"a": 18.167, "b": 4.721, "c": 13.525, "beta": 120.45}, "sites": [["Ca", "2a", 0, 0, 0], ["Ca", "4i", 0.1901, 0, 0.6573], ["Ca", "4i", 0.4364, 0, 0.0992], ["Ca", "4i", 0.4631, 0, 0.3588], ["La", "4i", 0.1458, 0, 0.3477], ["La", "4i", 0.2324, 0, 0.1044], ["Ge", "4i", 0.1163, 0, 0.8213], ["Ge", "4i", 0.3499, 0, 0.485], ["Ge", "4i", 0.3765, 0, 0.8425]], "relaxed_in": "r²SCAN", "starting_structure": "a guess, made by putting other elements into another crystal's structure, and relaxing or resizing it with learned potentials"}, "ground_state": {"method": "r²SCAN", "program": "dft", "energy_above_hull_meV_per_atom": 71}, "notes_on_the_results": {"notes": ["By their coarse meshes of k-points, the list's energies can be several meV off.", "The magnetic order is undecided, since the lowest states are too close to rank with confidence. One of them has a net moment of 1.5 μB per formula unit, and the values are for another. Spins are parallel out to 9.44 Å, and opposed in all of the La2–La2 pairs at 10.18 Å and in all at 10.65 Å. The spins form (001) layers 2.4 to 9.2 Å apart, two up and two down.", "This is the lowest state found from 13 collinear starts. The list's distances and energies, per magnetic atom, are from rougher runs with fewer k-points, on the structure relaxed from parallel spins. With the full k-points, and relaxed only where that promised a gain, this state lies 0.4 meV per magnetic atom below parallel spins. Relaxing this order promised next to no gain, so its structure is the one to which the parallel start relaxed. The list leaves out the state without moments, which lies at +80. The atoms that count as magnetic here are half of the La."]}}